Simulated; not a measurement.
{"subject": "Segregation of Ga to the Σ13 (431)[-111] symmetric tilt boundary of Mo (bcc)", "series": ["Guests at the Σ13 (431)[-111] symmetric tilt boundary of Mo (bcc), in which the guest changes", "Ga at the grain boundaries of Mo (bcc), in which the boundary changes", "Ga at the Σ13 (431)[-111] symmetric tilt boundary of bcc metals, in which the host changes"], "method": "Plane-wave PAW r²SCAN, at a cutoff of 450 eV, with no spin–orbit coupling, zero-point energy or entropy. The periodic cell has 160 sites and one guest for every 1.01 nm² of the boundary, 10.3 Å from its images. Its size is fixed, and its second boundary, whose atoms are held, is 12.6 Å away. The learned potential PET-MAD proposed forms at the boundary from 21 starts. r²SCAN relaxed 6 of those forms, mostly the likeliest to be lowest. The perfect crystal, in a cell of 128 sites, was searched likewise. The starts had the guest both on sites and in holes, and an atom that it replaces goes to the perfect crystal. A guest beside a vacancy wasn't tried, and a large one may lie lower there. Relaxations ran to 0.015 eV/Å, looser than the program's default, on 4 k-points with a Gaussian smearing of 0.25 eV. Each energy is a single point on 24 k-points, at a smearing of 0.15 eV, with a search for lower electronic states, extrapolated to no smearing. In those the program solves a few k-points and interpolates to the rest, which isn't its default, and the search's trials take a coarser mesh. The other cells' meshes are about as dense. The other methods are such single points on r²SCAN's lowest structures, scaled to their own volume of Mo: PBEsol (300 eV, lengths × 0.9932) and RPBE (300 eV, lengths × 1.008). Neighbours are an element's atoms up to 1.25 times as far as its nearest. A segregation energy is a form's energy less that of the guest's lowest form in the perfect crystal, so a negative one means that the boundary binds it. Whether the guest would dissolve or precipitate isn't tested.", "known_errors": "In our tests on 14 cases in metals, twice the area moved the lowest segregation energy by 0.04 eV on average (6% of the mean size, and at most 0.20 eV), and the change in the work of separation by 0.05 eV on average (5% of the mean size, and at most 0.39 eV). Harder searches on other potentials found a form over 0.05 eV lower, in the bulk or at the boundary, in none of 40 random cases, and on the faces in 1 of 40.", "lab_check": "This sort missed its lab check, of segregation energies in metals. Differences between guests' enthalpies in one metal were off by 0.43 eV, or 139% of their measured size. The median of three of our higher-energy boundaries stood for a polycrystal. Ours is the lowest site's energy at 0 K, while a measurement is made hot, and averages over many sites.", "clean_boundary": {"method": "r²SCAN", "crystal": "bcc", "sigma": 13, "disorientation_deg": 27.8, "energy_J_m2": 1.931, "excess_volume_A": 0.25, "work_of_separation_J_m2": 4.53, "roomiest_hole_radius_A": 2.06, "roomiest_hole_radius_in_the_bulk_A": 1.76, "repeat_in_coincidence_cells": 1, "found_by": "A search of 2,399 trials on interatomic potentials, ranked by the learned PET-MAD, varied the grains' slide, the boundary's number of atoms and its repeat, at the crystal's composition. r²SCAN relaxed the lowest candidates, and this is the lowest of those that ended soundly, or the simplest that ties with it."}, "in_the_perfect_crystal": [{"form": "in place of Mo", "r²SCAN": {"site_without_the_guest": {"neighbours": "14 Mo at a mean 2.91 Å", "Voronoi_volume_A3": 15.6}, "guest_to_neighbours_A": {"Mo": [2.76, 2.76, 2.76, 2.76, 2.76, 2.76, 2.76, 2.76, 3.11, 3.11, 3.11, 3.11, 3.11, 3.11]}, "guest_Voronoi_volume_A3": 15.9, "largest_move_of_the_host_A": 0.04, "guest_Bader_charge_e": -0.21}}], "at_the_boundary": [{"form": "in place of Mo, 0.6 Å from the plane (the tightest site)", "such_places_per_nm2": 7.9, "r²SCAN": {"site_without_the_guest": {"neighbours": "10 Mo at a mean 2.78 Å", "Voronoi_volume_A3": 15.5}, "guest_to_neighbours_A": {"Mo": [2.53, 2.56, 2.67, 2.73, 2.74, 2.74, 2.86, 2.91, 2.91, 3.04]}, "guest_Voronoi_volume_A3": 15.5, "largest_move_of_the_host_A": 0.1, "guest_Bader_charge_e": -0.44, "segregation_energy_eV": -0.45}}, {"form": "in place of Mo, 1.7 Å from the plane", "such_places_per_nm2": 7.9, "r²SCAN": {"site_without_the_guest": {"neighbours": "9 Mo at a mean 2.78 Å", "Voronoi_volume_A3": 16.4}, "guest_to_neighbours_A": {"Mo": [2.56, 2.61, 2.71, 2.72, 2.75, 2.79, 2.82, 2.88, 2.94, 3.13, 3.15]}, "guest_Voronoi_volume_A3": 16.3, "largest_move_of_the_host_A": 0.13, "guest_Bader_charge_e": -0.32, "segregation_energy_eV": -0.19}}, {"form": "in place of Mo, 2.3 Å from the plane", "such_places_per_nm2": 7.9, "r²SCAN": {"site_without_the_guest": {"neighbours": "11 Mo at a mean 2.84 Å", "Voronoi_volume_A3": 16.2}, "guest_to_neighbours_A": {"Mo": [2.61, 2.67, 2.71, 2.71, 2.79, 2.8, 2.8, 2.87, 3.01, 3.05, 3.13, 3.25]}, "guest_Voronoi_volume_A3": 16.3, "largest_move_of_the_host_A": 0.07, "guest_Bader_charge_e": -0.26, "segregation_energy_eV": -0.14}}, {"form": "in place of Mo, 0.9 Å from the plane (the roomiest site)", "such_places_per_nm2": 7.9, "r²SCAN": {"site_without_the_guest": {"neighbours": "12 Mo at a mean 2.95 Å", "Voronoi_volume_A3": 17.7}, "guest_to_neighbours_A": {"Mo": [2.76, 2.76, 2.8, 2.83, 2.84, 2.85, 2.85, 2.91, 3.19, 3.19, 3.2, 3.25, 3.36]}, "guest_Voronoi_volume_A3": 18.0, "largest_move_of_the_host_A": 0.08, "guest_Bader_charge_e": -0.16, "segregation_energy_eV": -0.09}}, {"form": "in place of Mo, 2.9 Å from the plane", "such_places_per_nm2": 7.9, "r²SCAN": {"site_without_the_guest": {"neighbours": "14 Mo at a mean 2.90 Å", "Voronoi_volume_A3": 15.5}, "guest_to_neighbours_A": {"Mo": [2.71, 2.72, 2.72, 2.73, 2.77, 2.78, 2.8, 2.83, 2.92, 3.06, 3.07, 3.12, 3.15, 3.19]}, "guest_Voronoi_volume_A3": 15.7, "largest_move_of_the_host_A": 0.09, "guest_Bader_charge_e": -0.21, "segregation_energy_eV": -0.05}}, {"form": "in place of Mo, 3.5 Å from the plane", "such_places_per_nm2": 7.9, "r²SCAN": {"site_without_the_guest": {"neighbours": "14 Mo at a mean 2.92 Å", "Voronoi_volume_A3": 15.9}, "guest_to_neighbours_A": {"Mo": [2.71, 2.74, 2.76, 2.77, 2.78, 2.82, 2.84, 2.86, 2.95, 3.09, 3.14, 3.14, 3.16, 3.19]}, "guest_Voronoi_volume_A3": 16.1, "largest_move_of_the_host_A": 0.1, "guest_Bader_charge_e": -0.22, "segregation_energy_eV": 0.21}}], "lowest_form": {"segregation_energy_eV": {"r²SCAN": -0.45, "PBEsol": -0.39, "RPBE": -0.37}, "agreement": "The methods agree on the sign. In r²SCAN, PBEsol and RPBE the boundary binds the guest. They span 0.08 eV, or 18% of the largest."}, "cohesion": {"method": "The cell is parted at the weakest cut that was found for the clean boundary (others may be as weak) by 13 Å of vacuum, with a dipole correction, and relaxed. The change in the work of separation is the guest's energy on the faces less that in its lowest form at the boundary (Rice and Wang's measure), so a positive one strengthens it and a negative one embrittles it. This is ideal brittle parting, with no plasticity, and it matters only as far as the guest gathers there. r²SCAN relaxed 3 of the potential's forms on the faces.", "lab_check": "This sort passed its lab check, of the sign of a guest's effect on cohesion in metals. Most of those measurements are loose, and the size of the change is unchecked.", "with_the_guest_in_its_lowest_form_on_or_just_under_either_face": {"form": "in place of Mo, in the outermost plane of a face", "r²SCAN": {"site_without_the_guest": {"neighbours": "8 Mo at a mean 2.80 Å"}, "guest_to_neighbours_A": {"Mo": [2.7, 2.74, 2.75, 2.76, 2.78, 3.04, 3.04, 3.07]}, "largest_move_of_the_host_A": 0.1, "guest_Bader_charge_e": -0.32, "change_in_work_function_eV": 0.03, "segregation_energy_eV": -1.56}, "change_in_work_of_separation_eV_per_guest": {"r²SCAN": -1.11, "PBEsol": -1.13, "RPBE": -1.13}, "at_this_coverage": {"r²SCAN": {"J_m2": -0.18, "percent_of_the_clean_work": -3.9}}, "agreement": "The methods agree on the sign. In r²SCAN, PBEsol and RPBE it lowers the work of separation of the boundary. They span 0.02 eV, or 2% of the largest."}, "with_the_guest_left_where_that_cut_finds_it": "the same form"}, "structure": {"about": "The lowest form at the boundary, relaxed in r²SCAN, in Å, from the guest outwards. The boundary is normal to z.", "cell": [[10.915, 0.0, 0.0], [-4.548, 9.276, 0.0], [0.0, 0.0, 25.211]], "atoms": "Ga 0.00 0.00 0.00; Mo -0.67 -0.57 2.37; Mo 0.82 1.72 -1.71; Mo -1.03 -0.86 -2.31; Mo 0.78 -2.61 -0.23; Mo 2.74 0.01 0.04; Mo -2.74 -0.01 0.02; Mo 1.28 2.10 1.47; Mo 1.67 -0.84 -2.23; Mo -1.45 2.04 1.49; Mo -1.92 1.67 -1.67; Mo 2.06 -0.56 2.35; Mo -1.94 -2.53 -0.23; Mo -3.39 -0.56 2.36; Mo 0.36 -2.97 2.97; Mo -0.23 4.09 -1.06; Mo -0.13 0.95 -4.12; Mo 3.53 1.69 -1.67; Mo 0.32 1.29 4.08; Mo 3.51 -2.56 -0.24; Mo -0.16 -3.33 -2.80; Mo -3.75 -0.87 -2.29; Mo 3.99 2.08 1.56; Mo 0.49 4.63 1.27; Mo -2.37 -2.97 2.99; Mo -2.40 1.29 4.09; Mo 2.51 4.11 -1.06; Mo -4.21 2.07 1.55; Mo 2.60 0.95 -4.12; Mo 0.79 -1.55 -4.72; Mo -1.05 3.46 -3.51; Mo 2.58 -3.32 -2.80; Mo 4.44 -0.86 -2.28; Mo -2.86 0.95 -4.12; Mo 1.25 -1.20 4.80; Mo -2.95 4.09 -1.07; Mo -1.48 -1.20 4.81; Mo -0.53 3.75 3.57; Mo 1.69 3.46 -3.51; Mo 3.09 -2.98 2.97; Mo -2.88 -3.32 -2.81; Mo -4.66 1.69 -1.68; Mo 3.05 1.31 4.09; Mo -2.24 4.60 1.26; Mo -1.93 -1.56 -4.73; Mo 4.79 -0.56 2.36; Mo 5.46 -0.02 0.04; Mo 2.19 3.76 3.59; Mo 3.51 -1.55 -4.70; Mo -3.26 3.75 3.58; Mo -3.76 3.45 -3.50; Mo 3.97 -1.20 4.80; Mo -4.21 -1.20 4.80; Mo -0.56 -3.71 5.42; Mo 0.79 2.72 -5.98; Mo -0.58 0.58 6.61; Mo -1.06 0.23 -6.58; Mo -5.13 1.30 4.10; Mo 6.22 -2.57 -0.25; Mo -1.05 -4.04 -5.32; Mo 1.67 0.23 -6.57; Mo -4.67 -1.56 -4.72; Mo -1.94 2.72 -5.98; Mo 5.30 -3.32 -2.80; Mo 1.26 3.07 6.02; Mo 1.67 -4.04 -5.32; Mo -4.98 4.61 1.27; Mo -1.46 3.06 6.01; Mo 2.16 -3.71 5.41; Mo 2.14 0.58 6.61; Mo -5.59 0.95 -4.12; Mo -5.69 4.10 -1.07; Mo 5.82 -2.96 2.98; Mo -3.29 -3.70 5.42; Mo -3.31 0.58 6.61; Mo 3.52 2.72 -5.98; Mo -0.13 -2.27 -7.18; Mo 0.35 -1.93 7.28; Mo -3.78 0.23 -6.57; Mo -2.38 -1.93 7.29; Mo 4.40 0.23 -6.58; Mo -5.99 3.77 3.59; Mo -4.19 3.07 6.02; Mo 2.60 -2.27 -7.18; Mo 4.40 -4.04 -5.31; Mo -4.67 2.72 -5.98; Mo -2.86 -2.27 -7.18; Mo 3.08 -1.93 7.28; Mo -6.50 3.45 -3.51; Mo 4.89 -3.71 5.42; Mo 4.87 0.58 6.61; Mo -0.11 2.00 -8.50; Mo 0.33 2.36 8.48; Mo 0.75 -0.46 -9.01; Mo -1.04 4.50 -7.79; Mo -7.70 4.63 1.27; Mo 1.23 -4.42 7.87; Mo 2.62 2.00 -8.50; Mo -2.40 2.36 8.47; Mo -1.50 -4.42 7.87; Mo 1.69 4.50 -7.80; Mo 1.25 -0.14 9.09; Mo -2.84 2.00 -8.50; Mo -1.48 -0.14 9.09; Mo 5.32 -2.27 -7.18; Mo -1.98 -0.46 -9.01; Mo 3.06 2.36 8.48; Mo 5.81 -1.93 7.28; Mo 3.48 -0.46 -9.01; Mo -6.92 3.07 6.02; Mo -3.77 4.50 -7.79; Mo 7.14 -4.04 -5.32; Mo 3.96 -4.42 7.87; Mo 3.97 -0.14 9.09; Mo -4.21 -0.14 9.09; Mo -1.06 -3.01 -9.63; Mo -0.55 -2.65 9.80; Mo -4.71 -0.46 -9.01; Mo -5.12 2.36 8.48; Mo 1.67 -3.01 -9.62; Mo -5.56 1.99 -8.50; Mo 2.18 -2.65 9.80; Mo -3.28 -2.65 9.80; Mo -3.79 -3.01 -9.62; Mo 0.88 3.85 -10.24; Mo 4.40 -3.01 -9.62; Mo -0.60 1.62 10.92; Mo -1.85 3.85 -10.24; Mo -6.49 4.50 -7.80; Mo -1.03 1.22 -11.06; Mo 1.21 4.17 10.31; Mo -1.52 4.17 10.31; Mo 6.69 -4.42 7.87; Mo 2.13 1.62 10.92; Mo 1.70 1.22 -11.06; Mo 4.90 -2.65 9.80; Mo -0.26 -1.32 -11.34; Mo -3.32 1.62 10.92; Mo 0.43 -0.78 11.54; Mo 2.47 -1.32 -11.34; Mo -3.76 1.22 -11.06; Mo -2.30 -0.78 11.54; Mo -2.99 -1.32 -11.34; Mo -4.57 3.85 -10.24; Mo -4.24 4.17 10.31; Mo 4.43 1.22 -11.06; Mo 3.16 -0.78 11.54; Mo 5.20 -1.32 -11.34; Mo -6.05 1.62 10.92; Mo -5.03 -0.78 11.54; Mo 1.25 -3.41 12.36; Mo -1.48 -3.41 12.36; Mo 0.19 3.32 -12.58; Mo -6.97 4.17 10.31; Mo -7.30 3.85 -10.24; Mo -2.54 3.32 -12.58; Mo 2.92 3.32 -12.58; Mo 3.97 -3.41 12.36; Mo -5.26 3.32 -12.58; Mo 6.70 -3.41 12.36"}, "run_times": ["relaxations with the learned potential PET-MAD, which propose the guest's sites, 3 runs (128 to 160 atoms): 92 to 129 s each on 16 vCPUs (AMD EPYC).", "r²SCAN relaxation, 12 runs (128 to 160 atoms): 177 to 2,305 s each on 8 vCPUs (AMD EPYC, AMD EPYC 9755, Intel Xeon).", "r²SCAN single point, with a search for lower electronic states, in the DFT code, 10 runs (128 to 160 atoms): 340 to 3,354 s each on 16 vCPUs (AMD EPYC, AMD EPYC 9755, Intel Xeon).", "PBEsol stresses of the perfect crystal, for its lattice, in the DFT code (1 atoms): 5 s on 16 vCPUs (AMD EPYC).", "PBEsol single point, with a search for lower electronic states, in the DFT code, 3 runs (128 to 160 atoms): 144 to 824 s each on 16 vCPUs (AMD EPYC, Intel Xeon).", "RPBE stresses of the perfect crystal, for its lattice, in the DFT code (1 atoms): 4 s on 16 vCPUs (AMD EPYC).", "RPBE single point, with a search for lower electronic states, in the DFT code, 3 runs (128 to 160 atoms): 100 to 1,034 s each on 16 vCPUs (AMD EPYC, Intel Xeon).", "PBEsol single point, with a search for lower electronic states, in the DFT code, 2 runs (160 atoms): 20 to 32 s each on one H200.", "RPBE single point, with a search for lower electronic states, in the DFT code, 2 runs (160 atoms): 21 to 28 s each on one H200.", "r²SCAN relaxation, 5 runs (160 to 161 atoms): 354 to 740 s each on 16 vCPUs (AMD EPYC, Intel Xeon).", "r²SCAN single point, with a search for lower electronic states, in the DFT code (160 atoms): 69 s on one H200.", "PBEsol single point, with a search for lower electronic states, in the DFT code (160 atoms): 32 s on one H100.", "RPBE single point, with a search for lower electronic states, in the DFT code (160 atoms): 37 s on one H100."]}